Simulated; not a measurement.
{"formula": "Ca3PBr3", "space_group": "I4_132", "property": "band gap", "method": {"name": "HSE06, without phonons or spin–orbit coupling, but for the values that name the coupling", "program": "our DFT code", "known_error": "In our tests on 150 semiconductors to which it gave 1 to 4 eV, HSE06 missed the measured gap by 0.3 eV on average, and was up to about 1 eV too narrow in ionic ones."}, "structure": {"cell": {"a": 11.709}, "sites": [["Ca", "24g", 0.125, 0.1159, 0.3659], ["P", "8a", 0.125, 0.125, 0.125], ["Br", "24h", 0.125, 0.3772, 0.8728]], "relaxed_in": "r²SCAN+rVV10", "starting_structure": "a guess, made by putting other elements into another crystal's structure, and relaxing or resizing it with learned potentials"}, "values": {"band_gap_eV": 2.88, "gap_type": "indirect", "valence_top_at": "H", "conduction_bottom_at": "Γ", "least_direct_gap_eV": 2.93, "least_direct_gap_at": "Γ", "band_gap_with_spin_orbit_eV": 2.88}, "ground_state": {"method": "r²SCAN+rVV10", "program": "our DFT code", "energy_above_hull_meV_per_atom": 0, "band_gap_eV": 2.33, "magnetic_order": "none"}, "notes_on_the_results": {"notes": ["Spin–orbit coupling doesn't change the gap in r²SCAN on this structure, and so is taken not to change HSE06's.", "The remaining notes are on the crystal's structure and ground state.", "An estimate puts this formula's other structure higher. It rests on a stored DFT result in ABINIT's r²SCAN, shifted by a fit to the scale of our DFT code's r²SCAN+rVV10. Only the shift depends on a structure that a learned potential relaxed."]}, "run_times": {"this_property": ["Our DFT code, HSE06 single point with band energies (28 atoms, 3×3×3 k-mesh, bands at 3 k-points): 77 s on 32 vCPUs (Intel Xeon).", "Our DFT code, r²SCAN single point, 2 runs (28 atoms): 60 s (3×3×3 k-mesh) and 1.7 min (4×4×4 k-mesh) on 4 vCPUs (Intel Xeon).", "Our DFT code, r²SCAN single point with band energies (28 atoms, 3×3×3 k-mesh, bands at 8 k-points): 24 s on 16 vCPUs (Intel Xeon).", "Our DFT code, r²SCAN single point with band energies (28 atoms, 3×3×3 k-mesh, bands at 4 k-points): 41 s on 4 vCPUs (Intel Xeon).", "Our DFT code, r²SCAN+SOC single point with band energies (28 atoms, 3×3×3 k-mesh, with a search for the band edges over many further k-points): 4.0 min on 16 vCPUs (Intel Xeon).", "Together these used 2.1 vCPU-hours.", "Of these, the runs added for a study of the band edges with spin–orbit coupling (methods run: r²SCAN, r²SCAN+SOC) used 83 vCPU-minutes.", "A calculation may also rest on runs that weren't added for it."]}}